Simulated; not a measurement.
{"material": "Pmn2₁ Ag₃PS₄(010) on R-3m RbTbSe₂(0001)", "family": "junctions of semiconductors and insulators", "design": {"substrate": "RbTbSe2", "film": "Ag3PS4", "fit": 1}, "method": "One abrupt interface between two stoichiometric slabs in vacuum, at 0 K, with the film strained to the substrate. Indices are on the axes of each space group's standard setting. Each crystal was relaxed beforehand in r²SCAN+rVV10 in VASP. The learned potential PET-MAD ranked its faces and endings, and with D3 chose the arrangement, and but for magnetic metals and some other magnets set the film's thinning and inner displacements and each slab's far face, which DFT holds as they are. r²SCAN+rVV10 in our DFT code (PAW, 480 eV, dipole correction) relaxed up to 6 Å on each side of the interface, and the same atoms of each slab alone, for up to three pairs of endings. The values are those of the pair with the highest work of separation less the cost of its two cuts, which is the potential's less what the bare slabs gain in DFT. Band edges are those of the unstrained bulk crystals in HSE06, plus any spin–orbit shift from r²SCAN in VASP, lined up by the atoms' potentials in each slab's middle, and followed to the interface along any field there.", "check_against_measurements": {"summary": "The valence offsets were compared with published measurements on 103 pairs, whatever face was measured, and the conduction offsets on 40, many of them derived from measured gaps. They were 0.91 and 0.93 eV off (root mean square). Half of the valence offsets were within 0.38 eV, but 19 missed by over 1 eV, and the worst by 3.9 eV. Sorted afterwards, those with a face that is said to be made neutral by a partly filled plane, or with a warning of a field, did no better than predicting no change, and those with a gap of over 6 eV were about 1.2 eV off. The work and the dipole are unchecked. About a fifth of the library was added after this comparison: most of its magnets, ordered alloys and semimetals, every crystal of over 24 atoms, and those with Pr, Nd or a noble gas.", "properties": {"valence offset": {"bar": "missed, with a mean error in a change of 0.92 eV, against a bar of 0.35 and 1.76 for predicting no change", "least_change_taken_as_resolved": "0.95 eV"}, "conduction offset": {"bar": "missed, with a mean error in a change of 0.70 eV, against a bar of 0.35 and 1.42 for predicting no change", "least_change_taken_as_resolved": "0.95 eV"}}}, "known_limit": "Where our DFT code holds a lanthanide's 4f shell in the core, it uses pslibrary's PAW files with an added f projector. That projector was set by agreement with VASP, so a repeat in VASP isn't wholly independent.", "warnings": ["The 4f electrons of Tb are held in the core, as for a trivalent atom, by pslibrary's PAW files with an added f projector that was set by agreement with VASP.", "Nothing tests how far the two crystals would react in time, or whether this interface could be grown. Other faces, endings or oxygen contents can give very different values."], "caution": "Some of these results are doubtful; see the notes after them.", "substrate": {"formula": "RbTbSe2", "space_group": "R-3m", "lattice_lengths_A": [4.215, 4.215, 23.7], "face": "(0001)", "cells_in_the_ending": 2, "outer_planes_before_relaxing": "Rb, Se₂ at 2.4 Å", "on_the_relaxed_bare_face": "each element's outermost atom lies at a depth of 0.0 Å for Rb, 2.0 Å for Se and 3.6 Å for Tb", "hse06_gap_eV": 2.54, "r2scan_rvv10_gap_without_spin_orbit_coupling_eV": 2.22, "spin_orbit_coupling_included": true, "bare_ionisation_energy_eV": 1.93, "bare_electron_affinity_eV": -0.61}, "film": {"formula": "Ag3PS4", "space_group": "Pmn2_1", "lattice_lengths_A": [7.557, 6.855, 6.489], "face": "(010)", "cells_in_the_ending": 1, "outer_planes_before_relaxing": "S₂, Ag₂ at 0.3 Å, PS at 1.0 Å, Ag at 1.4 Å", "on_the_relaxed_bare_face": "each element's outermost atom lies at a depth of 0.0 Å for S, 1.0 Å for Ag and 1.1 Å for P", "note": "The lattice lengths are the unstrained crystal's, and the bare levels the strained film's.", "hse06_gap_eV": 2.3, "r2scan_rvv10_gap_without_spin_orbit_coupling_eV": 1.55, "spin_orbit_coupling_included": true, "bare_ionisation_energy_eV": 6.17, "bare_electron_affinity_eV": 3.88}, "fit": "2 cells of Ag₃PS₄(010) on 6 of RbTbSe₂(0001), with [100] along [1-100], in 92.3 Å² and 200 atoms; the film is strained by −2.6% and −3.4% in the plane and +3.5% along its normal", "values": {"valence_offset_eV": -2.29, "conduction_offset_eV": -2.54, "work_of_separation_J_per_m2": 0.23, "shortest_distance_across_A": 3.27, "interface_dipole_eV": 1.95, "alignment": "staggered (type II), with the lower conduction edge in Ag₃PS₄ and the higher valence edge in RbTbSe₂"}, "standard_errors": {"valence_offset_eV": 0.2, "conduction_offset_eV": 0.2, "interface_dipole_eV": 0.2}, "definitions": {"valence_offset_eV": "The film's valence edge less the substrate's.", "conduction_offset_eV": "The film's conduction edge less the substrate's.", "work_of_separation_J_per_m2": "The energy to part the interface into two relaxed slabs, with the film still strained.", "shortest_distance_across_A": "The shortest distance between an atom of the substrate and one of the film.", "interface_dipole_eV": "How far joining raises the film's levels against the substrate's, from where a common vacuum level puts them.", "standard_errors": "Rough allowances for tied endings, a field in a slab, charge in r²SCAN's bands or a semimetal's gap on the k-mesh. They aren't statistical, and leave out the method's own error."}, "search": ["the learned potential PET-MAD, with D3's dispersion, relaxed 32 placings, and has a work of separation of 0.51 J/m² for this one", "RbTbSe₂(0001) is made neutral by a partly filled outer plane, and ends, before relaxing and in 2 cells of its face, in Rb, Se₂ at 2.4 Å", "Ag₃PS₄ ends, before relaxing and in one cell of its face, in S₂, Ag₂ at 0.3 Å, PS at 1.0 Å, Ag at 1.4 Å", "the potential has no spin, and was given Y in place of Tb"], "other_endings": [], "bonding": "shortest distance across 3.27 Å (S–Rb, the film's atom first); contacts within 1.17 times their covalent radii and 0.7 Å of both atoms' shortest: S–Rb 7.6 per nm² at 3.27–3.74 Å, Ag–Rb 2.2 per nm² at 4.05–4.11 Å", "structure": {"cell_A": [[-6.323, -3.65, 0.0], [6.323, -10.951, 0.0], [0.0, 0.0, 67.2]], "symbols": "Rb Se Se Tb Tb Se Se Rb Rb Se Se Tb Tb Se Se Rb Rb Se Se Tb Tb Se Se Rb Rb Se Se Tb Tb Se Se Rb Rb Se Se Tb Tb Se Se Rb Rb Se Se Tb Tb Se Se Rb Rb Se Se Tb Tb Se Se Rb Rb Se Se Tb Tb Se Se Rb Rb Se Se Tb Tb Se Se Rb S S Ag Ag P S Ag S S Ag S P Ag Ag S S S S Ag Ag P S Ag S S Ag S P Ag Ag S S S S Ag Ag P S Ag S S Ag S P Ag Ag S S S S Ag Ag P S Ag S S Ag S P Ag Ag S S S S Ag Ag P S Ag S S Ag S P Ag Ag S S S S Ag Ag P S Ag S S Ag S P Ag Ag S S S S Ag Ag P S Ag S S Ag S P Ag Ag S S S S Ag Ag P S Ag S S Ag S P Ag Ag S S", "substrate_atoms": 72, "positions_from_the_learned_potential_A": [[-0.02, -7.32, 7.45], [-2.12, -8.52, 9.57], [0.01, -4.86, 9.56], [2.12, -6.08, 11.11], [-2.13, -6.1, 11.12], [0.0, -7.3, 12.68], [-4.22, -7.3, 12.68], [0.0, -4.87, 15.06], [-2.11, -8.52, 15.06], [-2.11, -6.08, 17.45], [2.11, -6.08, 17.45], [-4.22, -7.3, 19.01], [-0.0, -7.3, 19.01], [0.0, -4.87, 20.58], [-2.11, -8.52, 20.58], [2.11, -6.08, 22.96], [-2.11, -6.08, 22.96], [-0.01, -7.31, 25.27], [-4.19, -7.3, 25.26], [-2.12, -8.54, 26.9], [0.03, -4.87, 26.85], [2.1, -6.08, 28.4], [-2.1, -6.09, 28.38], [-0.01, -7.29, 30.72], [-2.13, -3.67, 7.45], [-4.22, -4.87, 9.57], [-2.1, -1.21, 9.56], [0.01, -2.43, 11.11], [-4.24, -2.45, 11.12], [-2.11, -3.65, 12.68], [-6.32, -3.65, 12.68], [-2.11, -1.22, 15.06], [-4.22, -4.87, 15.06], [-4.22, -2.43, 17.45], [-0.0, -2.43, 17.45], [-6.32, -3.65, 19.01], [-2.11, -3.65, 19.01], [-2.11, -1.22, 20.58], [-4.22, -4.87, 20.58], [0.0, -2.43, 22.96], [-4.22, -2.43, 22.96], [-2.11, -3.65, 25.25], [0.01, -14.58, 25.25], [-4.22, -4.87, 26.86], [4.23, -12.14, 26.83], [0.02, -2.41, 28.32], [2.1, -13.37, 28.36], [-2.08, -3.61, 30.43], [2.09, -10.97, 7.45], [-0.01, -12.17, 9.57], [2.11, -8.51, 9.56], [4.23, -9.73, 11.11], [-0.02, -9.75, 11.12], [2.11, -10.95, 12.68], [-2.11, -10.95, 12.68], [2.11, -8.52, 15.06], [-0.0, -12.17, 15.06], [-0.0, -9.73, 17.45], [4.22, -9.73, 17.45], [-2.11, -10.95, 19.01], [2.11, -10.95, 19.01], [2.11, -8.52, 20.58], [0.0, -12.17, 20.58], [4.22, -9.73, 22.96], [-0.0, -9.73, 22.96], [2.09, -10.94, 25.26], [-2.1, -10.94, 25.27], [-0.03, -12.17, 26.89], [2.12, -8.51, 26.88], [4.22, -9.74, 28.38], [0.0, -9.73, 28.41], [2.12, -10.98, 30.66], [-2.16, -7.4, 59.75], [1.31, -5.39, 59.74], [-2.89, -5.31, 58.71], [-0.14, -3.72, 58.71], [-0.14, -14.19, 58.66], [-5.45, -5.01, 58.58], [-0.31, -6.61, 58.17], [-2.2, -3.33, 57.45], [-3.75, -7.91, 56.79], [-5.1, -5.62, 56.15], [-0.69, -5.93, 55.73], [-1.72, -4.16, 55.62], [1.2, -13.56, 55.0], [4.97, -11.36, 55.02], [-3.45, -4.47, 54.58], [-0.61, -2.8, 54.58], [-2.19, -7.37, 52.48], [1.29, -5.38, 52.48], [-2.97, -5.0, 52.09], [-0.34, -3.53, 52.12], [-0.15, -14.19, 51.4], [-5.46, -5.01, 51.33], [-0.3, -6.62, 51.0], [-2.16, -3.35, 50.4], [-3.75, -7.92, 49.57], [-5.03, -5.7, 48.96], [-0.72, -5.93, 48.63], [-1.72, -4.15, 48.56], [1.24, -13.57, 47.85], [4.93, -11.39, 47.86], [-3.45, -4.47, 47.48], [-0.61, -2.8, 47.49], [-2.19, -7.37, 45.38], [1.29, -5.38, 45.38], [-2.97, -5.0, 45.0], [-0.34, -3.53, 45.02], [-0.15, -14.19, 44.31], [-5.46, -5.01, 44.23], [-0.3, -6.62, 43.91], [-2.16, -3.35, 43.3], [-3.75, -7.92, 42.47], [-5.03, -5.7, 41.86], [-0.72, -5.93, 41.54], [-1.72, -4.15, 41.46], [1.24, -13.57, 40.76], [4.93, -11.39, 40.77], [-3.45, -4.47, 40.39], [-0.61, -2.8, 40.39], [-2.19, -7.37, 38.29], [1.29, -5.38, 38.29], [-2.93, -4.96, 37.91], [-0.4, -3.52, 37.92], [-0.14, -14.2, 37.26], [-5.44, -5.02, 37.16], [-0.36, -6.54, 36.75], [-2.16, -3.37, 36.09], [-3.77, -7.93, 35.4], [-5.03, -5.74, 34.8], [-0.68, -5.97, 34.27], [-1.7, -4.19, 34.25], [-4.84, -2.85, 34.24], [-1.3, -0.81, 34.24], [-3.44, -4.54, 33.19], [-0.53, -2.87, 33.18], [1.0, -12.87, 59.75], [4.47, -10.87, 59.74], [0.27, -10.79, 58.71], [3.02, -9.2, 58.71], [-3.3, -8.71, 58.66], [-2.28, -10.48, 58.58], [2.85, -12.08, 58.17], [0.96, -8.8, 57.45], [-0.59, -13.39, 56.79], [-1.94, -11.1, 56.15], [2.47, -11.4, 55.73], [1.44, -9.64, 55.62], [-1.97, -8.08, 55.0], [1.81, -5.89, 55.02], [-0.29, -9.94, 54.58], [2.55, -8.28, 54.58], [0.97, -12.84, 52.48], [4.45, -10.86, 52.48], [0.19, -10.48, 52.09], [2.82, -9.01, 52.12], [-3.31, -8.72, 51.4], [-2.3, -10.49, 51.33], [2.86, -12.09, 51.0], [1.0, -8.83, 50.4], [-0.59, -13.39, 49.57], [-1.87, -11.18, 48.96], [2.44, -11.4, 48.63], [1.44, -9.63, 48.56], [-1.93, -8.1, 47.85], [1.77, -5.91, 47.86], [-0.29, -9.94, 47.48], [2.55, -8.28, 47.49], [0.97, -12.84, 45.38], [4.45, -10.86, 45.38], [0.19, -10.48, 45.0], [2.82, -9.01, 45.02], [-3.31, -8.72, 44.31], [-2.3, -10.49, 44.23], [2.86, -12.09, 43.91], [1.0, -8.83, 43.3], [-0.59, -13.39, 42.47], [-1.87, -11.18, 41.86], [2.44, -11.4, 41.54], [1.44, -9.63, 41.46], [-1.93, -8.1, 40.76], [1.77, -5.91, 40.77], [-0.29, -9.94, 40.39], [2.55, -8.28, 40.39], [0.97, -12.84, 38.29], [4.45, -10.86, 38.29], [0.24, -10.43, 37.88], [2.76, -8.98, 37.9], [-3.3, -8.74, 37.26], [-2.26, -10.5, 37.1], [2.79, -12.0, 36.7], [1.02, -8.84, 36.01], [-0.61, -13.38, 35.41], [-1.88, -11.22, 34.69], [2.47, -11.42, 34.2], [1.45, -9.64, 34.16], [-1.7, -8.35, 34.2], [1.87, -6.29, 34.19], [-0.28, -9.98, 33.07], [2.58, -8.33, 33.03]], "relaxed_positions_A": [[-0.02, -7.32, 7.45], [-2.12, -8.52, 9.57], [0.01, -4.86, 9.56], [2.12, -6.08, 11.11], [-2.13, -6.1, 11.12], [0.0, -7.3, 12.68], [-4.22, -7.3, 12.68], [0.0, -4.87, 15.06], [-2.11, -8.52, 15.06], [-2.11, -6.08, 17.45], [2.11, -6.08, 17.45], [-4.22, -7.3, 19.01], [0.0, -7.3, 19.01], [0.0, -4.87, 20.58], [-2.11, -8.52, 20.58], [2.11, -6.08, 22.96], [-2.11, -6.08, 22.96], [-0.0, -7.31, 25.34], [-4.2, -7.31, 25.32], [-2.12, -8.53, 26.92], [0.03, -4.86, 26.89], [2.11, -6.08, 28.48], [-2.11, -6.1, 28.43], [-0.01, -7.29, 30.64], [-2.13, -3.67, 7.45], [-4.22, -4.87, 9.57], [-2.1, -1.21, 9.56], [0.01, -2.43, 11.11], [-4.24, -2.45, 11.12], [-2.11, -3.65, 12.68], [-6.32, -3.65, 12.68], [-2.11, -1.22, 15.06], [-4.22, -4.87, 15.06], [-4.22, -2.43, 17.45], [0.0, -2.43, 17.45], [-6.32, -3.65, 19.01], [-2.11, -3.65, 19.01], [-2.11, -1.22, 20.58], [-4.22, -4.87, 20.58], [0.0, -2.43, 22.96], [-4.22, -2.43, 22.96], [-2.1, -3.65, 25.32], [0.01, -14.58, 25.31], [-4.22, -4.87, 26.88], [4.24, -12.14, 26.88], [0.03, -2.41, 28.41], [2.09, -13.37, 28.41], [-2.1, -3.62, 30.41], [2.09, -10.97, 7.45], [-0.01, -12.17, 9.57], [2.11, -8.51, 9.56], [4.23, -9.73, 11.11], [-0.02, -9.75, 11.12], [2.11, -10.95, 12.68], [-2.11, -10.95, 12.68], [2.11, -8.52, 15.06], [0.0, -12.17, 15.06], [0.0, -9.73, 17.45], [4.22, -9.73, 17.45], [-2.11, -10.95, 19.01], [2.11, -10.95, 19.01], [2.11, -8.52, 20.58], [0.0, -12.17, 20.58], [4.22, -9.73, 22.96], [0.0, -9.73, 22.96], [2.09, -10.94, 25.33], [-2.11, -10.95, 25.33], [-0.03, -12.17, 26.91], [2.12, -8.51, 26.92], [4.23, -9.74, 28.46], [-0.01, -9.74, 28.47], [2.12, -10.98, 30.6], [-2.18, -7.38, 59.78], [1.29, -5.37, 59.77], [-2.91, -5.29, 58.75], [-0.16, -3.7, 58.74], [-0.16, -14.17, 58.7], [-5.47, -4.99, 58.61], [-0.33, -6.59, 58.2], [-2.23, -3.31, 57.48], [-3.77, -7.89, 56.82], [-5.12, -5.6, 56.18], [-0.71, -5.91, 55.77], [-1.74, -4.14, 55.66], [1.17, -13.54, 55.03], [4.95, -11.34, 55.05], [-3.47, -4.44, 54.61], [-0.63, -2.78, 54.61], [-2.21, -7.35, 52.51], [1.27, -5.36, 52.51], [-2.99, -4.98, 52.13], [-0.36, -3.51, 52.15], [-0.17, -14.17, 51.43], [-5.48, -4.99, 51.36], [-0.32, -6.6, 51.04], [-2.18, -3.33, 50.43], [-3.77, -7.9, 49.6], [-5.06, -5.68, 48.99], [-0.74, -5.91, 48.66], [-1.74, -4.13, 48.59], [1.21, -13.55, 47.88], [4.91, -11.37, 47.9], [-3.47, -4.44, 47.51], [-0.63, -2.78, 47.52], [-2.21, -7.35, 45.41], [1.27, -5.36, 45.41], [-2.99, -4.98, 45.03], [-0.36, -3.51, 45.06], [-0.17, -14.17, 44.34], [-5.48, -4.99, 44.26], [-0.32, -6.6, 43.94], [-2.18, -3.33, 43.33], [-3.77, -7.9, 42.5], [-5.06, -5.68, 41.89], [-0.74, -5.91, 41.57], [-1.74, -4.13, 41.5], [1.21, -13.55, 40.79], [4.91, -11.37, 40.8], [-3.47, -4.44, 40.42], [-0.63, -2.78, 40.42], [-2.21, -7.35, 38.32], [1.27, -5.36, 38.32], [-2.95, -4.95, 37.93], [-0.4, -3.5, 37.95], [-0.16, -14.18, 37.28], [-5.45, -5.0, 37.2], [-0.32, -6.62, 36.82], [-2.16, -3.37, 36.15], [-3.79, -7.91, 35.43], [-5.06, -5.73, 34.82], [-0.67, -5.99, 34.36], [-1.7, -4.21, 34.3], [-4.87, -2.85, 34.18], [-1.29, -0.79, 34.16], [-3.42, -4.59, 33.24], [-0.51, -2.91, 33.22], [0.98, -12.85, 59.78], [4.45, -10.85, 59.77], [0.25, -10.77, 58.75], [3.0, -9.18, 58.74], [-3.32, -8.69, 58.7], [-2.3, -10.46, 58.61], [2.83, -12.06, 58.2], [0.94, -8.78, 57.48], [-0.61, -13.36, 56.82], [-1.96, -11.08, 56.18], [2.45, -11.38, 55.77], [1.42, -9.62, 55.66], [-1.99, -8.06, 55.03], [1.79, -5.87, 55.05], [-0.31, -9.92, 54.61], [2.53, -8.26, 54.61], [0.95, -12.82, 52.51], [4.43, -10.84, 52.51], [0.17, -10.45, 52.13], [2.8, -8.98, 52.15], [-3.33, -8.7, 51.43], [-2.32, -10.47, 51.36], [2.84, -12.07, 51.04], [0.98, -8.81, 50.43], [-0.61, -13.37, 49.6], [-1.89, -11.16, 48.99], [2.42, -11.38, 48.66], [1.42, -9.61, 48.59], [-1.95, -8.08, 47.88], [1.75, -5.89, 47.9], [-0.31, -9.92, 47.51], [2.53, -8.26, 47.52], [0.95, -12.82, 45.41], [4.43, -10.84, 45.41], [0.17, -10.45, 45.03], [2.8, -8.98, 45.06], [-3.33, -8.7, 44.34], [-2.32, -10.47, 44.26], [2.84, -12.07, 43.94], [0.98, -8.81, 43.33], [-0.61, -13.37, 42.5], [-1.89, -11.16, 41.89], [2.42, -11.38, 41.57], [1.42, -9.61, 41.5], [-1.95, -8.08, 40.79], [1.75, -5.89, 40.8], [-0.31, -9.92, 40.42], [2.53, -8.26, 40.42], [0.95, -12.82, 38.32], [4.43, -10.84, 38.32], [0.21, -10.42, 37.91], [2.76, -8.96, 37.93], [-3.31, -8.72, 37.27], [-2.28, -10.49, 37.13], [2.81, -12.03, 36.76], [1.01, -8.86, 36.09], [-0.63, -13.38, 35.43], [-1.88, -11.21, 34.69], [2.48, -11.45, 34.28], [1.45, -9.66, 34.2], [-1.71, -8.34, 34.16], [1.89, -6.26, 34.14], [-0.27, -10.02, 33.1], [2.61, -8.36, 33.09]], "largest_force_eV_per_A": 0.023}, "notes_on_the_results": {"warnings": ["RbTbSe₂'s bare levels, and so the dipole, are those of its partly filled plane, and may be far from a real surface's. So may the line-up, where the crystals hardly bond.", "In r²SCAN's narrower gaps the two crystals' bands overlap, so charge that passes between them may make the offsets too small.", "In the joined cell, through much of the slab of Ag₃PS₄, some distances between neighbours have changed by about 0.3 Å beyond any strain, so it may no longer have the structure that is named."]}, "run_times": ["structure search with the learned potential PET-MAD and D3 (200 atoms): 282 s on 16 vCPUs (AMD EPYC).", "r²SCAN+rVV10 potentials and edges of a bulk crystal in our DFT code, 2 runs (4 to 16 atoms): 6 to 18 s each on 16 vCPUs (AMD EPYC, Intel Xeon).", "HSE06 band edges of a bulk crystal in our DFT code (4 atoms): 34 s on 16 vCPUs (AMD EPYC).", "HSE06 band edges of a bulk crystal in our DFT code (16 atoms): 8 s on 16 vCPUs (AMD EPYC).", "r²SCAN+rVV10 relaxation of a slab in our DFT code, 3 runs (72 to 200 atoms): 93 to 2,112 s each on 16 vCPUs (AMD EPYC, Intel Xeon).", "r²SCAN+rVV10 single point of a slab in our DFT code, 3 runs (72 to 200 atoms): 49 to 1,536 s each on 16 vCPUs (AMD EPYC, Intel Xeon).", "r²SCAN+rVV10 single point of a slab in our DFT code, with no result as it stopped with an error: 1,064 s on 16 vCPUs (AMD EPYC)."]}